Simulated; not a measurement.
{"series": "Adsorption of the monoaminosilanes on fluorinated wurtzite ZnO(10-10), with 11.9 F per nm²", "what_changes": "the amino group", "about": "These values are gathered from the members' own records, and the series may have further members that aren't given here. A pair of members is compared in the methods that have both. The methods disagree on it if two put it in opposite orders, each by more than any stated margin, and it's otherwise too close to tell if one is within that margin. Signs are counted likewise. A percentage is null where the mean size is within the margin. Agreement between methods doesn't show that they're right.", "quantities": [{"quantity": "adsorption energy, in eV", "methods_and_checks": ["Plane-wave PAW DFT, with one adsorbate in a periodic slab's cell. A learned potential proposed the poses, r²SCAN+rVV10 relaxed the best, and the other functionals took its lowest structure, which they relaxed again on metals and left as it was elsewhere, so another form may be lower in them. Each value is for the lowest structure found in which the adsorbate stays whole, counted from the clean slab and the free adsorbate, and is negative for binding. A member that reacted in every start, or in effect in its lowest structure, is missing. Reactions weren't searched for and no barrier was calculated, so a member with no remark on a lower product may be only metastable too. Members can also differ in their cell, as each one's coverage shows, and unlike surfaces in their slab's thickness and in how fully they're ended."], "members": [{"member": "SiH3(NMe2)", "note": "0.7 per nm²; N bonded to the surface's Zn at 2.04 Å, with 1 Zn–O bond of the slab opened; counted from a metastable form of the clean slab; the search also met a lower product of a reaction, at -1.55 eV in r²SCAN+rVV10; its class is unchecked against measurements", "r²SCAN+rVV10": -1.34, "rev-vdW-DF2": -1.25, "RPBE-D3": -1.25, "HSE06-D3": -1.32, "ωB97M-V": -1.36}, {"member": "SiH3(NiPr2)", "note": "0.7 per nm²; N bonded to the surface's Zn at 2.06 Å, with 1 Zn–O bond of the slab opened; counted from a metastable form of the clean slab; its class is unchecked against measurements", "r²SCAN+rVV10": -1.36, "rev-vdW-DF2": -1.18, "RPBE-D3": -1.25, "HSE06-D3": -1.28, "ωB97M-V": -1.36}, {"member": "SiH3(NSi2H6)", "note": "0.7 per nm²; N bonded to the surface's Zn at 2.09 Å, with 1 Zn–O bond of the slab opened; counted from a metastable form of the clean slab; its class is unchecked against measurements", "r²SCAN+rVV10": -0.97, "rev-vdW-DF2": -0.85, "RPBE-D3": -0.88, "HSE06-D3": -1.02, "ωB97M-V": -0.99}], "agreement": {"margin": 0.05, "all methods": {"on_each_member's_sign": {"agree": 3, "disagree": 0}, "on_each_pair's_order": {"agree": 2, "disagree": 0, "too_close_to_tell": 1}}, "rev-vdW-DF2 against r²SCAN+rVV10": {"on_each_member's_sign": {"agree": 3, "disagree": 0}, "on_each_pair's_order": {"agree": 2, "disagree": 0, "too_close_to_tell": 1}, "mean_difference": 0.13, "mean_absolute_difference_as_percent_of_the_mean_size": 10.6, "mean_absolute_difference_in_changes_between_members_as_percent_of_their_mean_size": 23.1}, "RPBE-D3 against r²SCAN+rVV10": {"on_each_member's_sign": {"agree": 3, "disagree": 0}, "on_each_pair's_order": {"agree": 2, "disagree": 0, "too_close_to_tell": 1}, "mean_difference": 0.0967, "mean_absolute_difference_as_percent_of_the_mean_size": 7.9, "mean_absolute_difference_in_changes_between_members_as_percent_of_their_mean_size": 5.1}, "HSE06-D3 against r²SCAN+rVV10": {"on_each_member's_sign": {"agree": 3, "disagree": 0}, "on_each_pair's_order": {"agree": 2, "disagree": 0, "too_close_to_tell": 1}, "mean_difference": 0.0167, "mean_absolute_difference_as_percent_of_the_mean_size": 4.1, "mean_absolute_difference_in_changes_between_members_as_percent_of_their_mean_size": 33.3}, "ωB97M-V against r²SCAN+rVV10": {"on_each_member's_sign": {"agree": 3, "disagree": 0}, "on_each_pair's_order": {"agree": 2, "disagree": 0, "too_close_to_tell": 1}, "mean_difference": -0.0133, "mean_absolute_difference_as_percent_of_the_mean_size": 1.1, "mean_absolute_difference_in_changes_between_members_as_percent_of_their_mean_size": 5.1}}}]}